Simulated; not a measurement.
{"reaction": "ReCl5 + SiH2Cl2 → Re(SiHCl2)Cl4 + HCl", "what": "Silylation in the gas: the SiHCl2 of SiH2Cl2 takes the place of Cl on Re, and that leaves with its H.", "about": "One reaction of two uncharged molecules in the gas. The first is a precursor for atomic layer or chemical vapour deposition, a fragment of one or the product of its earlier exchanges, and the other a co-reactant, etchant, by-product or radical that it may meet. Such reactions run where doses overlap, and are only analogues of those on a surface. The reaction was listed by rule, so the same pair may react faster in another way, and its molecules may never have been made. Each is taken as a monomer, though some, such as BH3 and many of Al's, dimerise. Formulas show which atoms are joined, and no multiple bonds.", "method": {"program": "PySCF 2.15.1, in Gaussian basis sets with density fitting. Elements beyond Kr have scalar-relativistic core potentials, and lighter ones no relativity.", "search": "The learned potential OrbMol-v2 searched each molecule's shapes, conformers and spins. It sought the path from random guesses with the bonds half made, and by drawing the free molecules together, and followed each saddle down on both sides. Isomers of one complex are taken to interconvert freely.", "structures": "The lowest few forms of each molecule and the lowest path's saddles were relaxed in ωB97X-D3(BJ), in def2-TZVP with def2-SVP on C and H. So were that path's intermediates, and the reactants' complex and the deepest one where the potential binds them by over 34 kJ/mol, in one whole spin. That functional also gave the harmonic vibrations (by finite differences), the dipoles, the Mayer bond orders and the Hirshfeld charges, whose free atoms are spherical, spin-restricted Hartree–Fock ones. A structure that is marked as repeated is ωB97X-V's instead, as are its vibrations.", "energies": "Single points on those structures in def2-TZVPD, with no counterpoise correction. ωB97M-V is the main method, and each molecule has the spin that is lowest in it. Open shells are unrestricted, and so is a singlet saddle, pair's complex or molecule with a partly filled d shell, where ωB97X-D3(BJ) finds that lower. Those states were tested for stability only in that functional, from which the others start. The d⁰ molecules of Cr, Ru and Os were tested too, unless a doubt says otherwise, but are taken as open shells only where all four functionals prefer that by 8 kJ/mol or more, since exact exchange favours it. Other singlet molecules are restricted and untested. r²SCAN has no exact exchange, and usually puts barriers too low. Spin–orbit coupling is left out, but for the levels of free O, OH and halogen atoms, which are from separate first-order PBE0 runs in our DFT code.", "CCSD(T)": "On restricted Hartree–Fock orbitals with a frozen core, in def2-TZVPP, plus MP2's change on going to def2-QZVPP. It isn't extrapolated to a complete basis. Transition metals' outer s and p shells, and the d shells of Ga to Br and In to I, are correlated in these valence bases with no counterpoise correction, which overbinds their saddles and complexes (by up to 26 kJ/mol, or 39%, in a few tests in MP2).", "thermal_terms": "Ideal gases at 1 bar, of rigid rotors with unscaled harmonic vibrations, each in one conformer. The entropy of modes under about 100 cm⁻¹ is damped by Grimme's formula. All the methods share these terms."}, "known_errors": ["Against measurements on small molecules, ωB97M-V missed three of our five marks. Its reaction enthalpies are off by 7 kJ/mol on average (8%) in 27 cases with no transition metal, which passed, and by 20 (24%) in 14 with one, which missed. Its 16 rates of abstraction are off threefold on average, which passed. Its 12 other rates are off twentyfold, and their changes between like cases by 106%, which missed. The worst are its only two of transition metals: Ti(NMe2)4 with NH3 is ten million times too slow, for no known reason, and Fe(CO)4 with H2, which changes spin, 20,000 times too fast. Its 20 activation energies are off by 7 kJ/mol (42%), which missed. In that order CCSD(T), which lacks that Ti case, is off by 6%, 16%, elevenfold, eightfold and 21%. Four more cases have no calculated rate. Nearly all the rates are of silanes and germanes, and none is of Mo, W, Ru, Rh or Ir, nor of an exchange between centres, a silylation, an addition to an oxo or a transfer of O.", "In 47 random cases with a rate, most of them small, a separate search from other random starts gave one over ten times higher in 1 (2%), by 300,000 times, and over ten times lower in 2.", "DFT refines only the potential's lowest saddle for a stage, unless that fails. "], "molecules": {"ReCl5": {"spin": "triplet", "other_spins_over_it_kJ_mol": {"singlet, as one determinant that mixes spins (⟨S²⟩ is 1.00 in ωB97M-V), so the pure spin's gap can be twice this": {"ωB97M-V": 32.3, "PW6B95-D3(BJ)": 27.5, "PBE0-D3(BJ)": 29.9, "r²SCAN-D4": 32.7}}, "reacting_bonds": ["Re–Cl 2.29 Å, order 1.04"], "charges_e": ["Re +0.46"], "dipole_D": 0.01, "symmetry_number": 6}, "SiH2Cl2": {"spin": "singlet", "reacting_bonds": ["H–Si 1.47 Å, order 0.94"], "dipole_D": 1.23, "symmetry_number": 2}, "Re(SiHCl2)Cl4": {"spin": "triplet", "other_spins_over_it_kJ_mol": {"singlet, as one determinant that mixes spins (⟨S²⟩ is 0.97 in ωB97M-V), so the pure spin's gap can be twice this": {"ωB97M-V": 31.6, "PW6B95-D3(BJ)": 27.0, "PBE0-D3(BJ)": 29.8, "r²SCAN-D4": 32.8}}, "reacting_bonds": ["Re–Si 2.42 Å, order 0.88"], "charges_e": ["Re +0.31"], "dipole_D": 2.49, "symmetry_number": 1}, "HCl": {"spin": "singlet", "reacting_bonds": ["H–Cl 1.28 Å, order 0.99"], "dipole_D": 1.26, "symmetry_number": 1}}, "reaction_enthalpy_at_298_K_kJ_mol": {"ωB97M-V": 28.6, "PW6B95-D3(BJ)": 29.2, "PBE0-D3(BJ)": 30.2, "r²SCAN-D4": 46.1, "CCSD(T)": 33.5, "range": "17.5 kJ/mol, 52% of their mean size", "signs": "agree"}, "of_which_zero_point_kJ_mol": -5.4, "reaction_entropy_at_298_K_J_mol_K": -7.1, "ωB97M-V_reaction_free_energy_at_1_bar_kJ_mol": {"100 °C": 31.9, "200 °C": 33.4, "300 °C": 34.8, "400 °C": 36.2}, "paths": [{"whole_spin": "triplet", "tries": 192, "path": "The lowest found, which DFT didn't confirm whole, so it has no rate. A lower one may exist.", "stages": [{"no_saddle_in_DFT": "The potential has one between the reactants' complex and the products' complex. DFT converged one from it, but its descents didn't reach those minima.", "electronic_energy_of_the_potentials_saddle_over_the_free_reactants_kJ_mol": {"ωB97M-V": 109.2, "PW6B95-D3(BJ)": 102.8, "PBE0-D3(BJ)": 92.1, "r²SCAN-D4": 92.9, "range": "17.1 kJ/mol, 17% of their mean size", "signs": "agree"}}]}], "doubts": ["An open 5d shell has strong spin–orbit coupling, which is left out, and can move these energies by tens of kJ/mol."], "notes_on_the_results": {"doubts": ["In the product an atom bridges the metal and a Si (Si–Cl 2.07 Å, order 1.04), which its formula doesn't show."]}, "run_times": ["search over shapes, conformers and spins, with the learned potential OrbMol-v2, 4 runs (2 to 9 atoms): 10 to 72 s each on 4 vCPUs (AMD EPYC, Intel Xeon).", "ωB97X-D3(BJ) relaxations and vibrations, and single points in four functionals, in PySCF, 2 runs (6 to 9 atoms): 3,505 to 4,817 s each on 16 vCPUs (AMD EPYC, Intel Xeon).", "ωB97X-D3(BJ) relaxations and vibrations, and single points in four functionals, in PySCF, 2 runs (2 to 5 atoms): 8 to 66 s each on 4 vCPUs (AMD EPYC).", "search for a reaction's path, with the learned potential OrbMol-v2, 2 runs (11 atoms): 240 to 414 s each on 16 vCPUs (AMD EPYC, Intel Xeon).", "ωB97X-D3(BJ) saddle search and vibrations, and single points in four functionals, in PySCF (11 atoms): 21,677 s on 16 vCPUs (AMD EPYC).", "ωB97X-D3(BJ) relaxation of a complex, its vibrations, and single points in four functionals, in PySCF (11 atoms): 3,120 s on 16 vCPUs (Intel Xeon).", "ωB97X-V relaxation of a complex, its vibrations, and single points in four functionals, in PySCF (11 atoms): 5,866 s on 32 vCPUs (Intel Xeon).", "CCSD(T) in a triple-zeta basis, and MP2 in that and a quadruple-zeta one, in PySCF (6 atoms): 4,475 s on 16 vCPUs (AMD EPYC).", "CCSD(T) in a triple-zeta basis, and MP2 in that and a quadruple-zeta one, in PySCF, 2 runs (2 to 5 atoms): 4 to 63 s each on 4 vCPUs (AMD EPYC).", "CCSD(T) in a triple-zeta basis, and MP2 in that and a quadruple-zeta one, in PySCF (9 atoms): 14,231 s on 32 vCPUs (AMD EPYC)."]}